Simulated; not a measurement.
{"property": "how strain changes a point defect's energies", "host": "β-Ga2O3", "formula": "Ga2O3", "defect": "Ca on a site of Ga paired with Si on a site of Ga", "symbol": "Ca_Ga–Si_Ga", "method": "Plane-wave PAW DFT, in a supercell of 170 sites with one k-point away from Γ, Gaussian smearing of 0.01 eV and no symmetry, at 0 K and without vibrations, dispersion or spin–orbit coupling. Each charge starts from its own lowest site, structure and spin, which a search of many sites, rebonded shapes and random moves had found in r²SCAN and HSE06, without strain and with an older build. HSE06 relaxed the atoms to 0.005 eV/Å without strain, and to 0.01 at each strain of the series. DD-r²SCAN, r²SCAN and HSEsol each moved the atoms again, without strain. Each method has its own lattice and elastic constants, and its cutoff's middle is 510 eV in HSE06, 570 eV in DD-r²SCAN, 570 eV in r²SCAN and 570 eV in HSEsol. DD-r²SCAN is a dielectric-dependent global hybrid on r²SCAN, whose 26.5% of exact exchange is the inverse of r²SCAN's optical permittivity. G₀W₀ gives only the slope of the host's gap, on r²SCAN's orbitals and lattice and among 4×2×2 k-points, and warned that its gap or screening isn't converged. Each relaxed cell was searched for lower electronic states, with an open shell's net spin held. A strained one starts from the unstrained structure and magnetic order, so another form may come lower under strain. Dipoles come from the stress less the perfect supercell's, averaged over the defect's own symmetry. Charged formation energies have Kumagai and Oba's correction, with r²SCAN's static permittivity and its slope in the strain. Their dipoles take the band edge's own slope, in place of the program's estimated offset.", "known_error": "Against measurements, and as a share of their mean size, HSE06 missed the volumes of 12 dopants in Si, Ge, GaAs and diamond by 20% on average, the pressure shifts of 16 levels in Si, Ge, GaAs and InP by 19%, and the traceless dipoles of 6 defects in Si and diamond by 26%, with every clear sign right. Most of those levels' shifts are largely the band's own. No other host was checked, and so no oxide or nitride.", "definitions": "Strain and stress are positive in tension. The conventional cell's a lies along x and its b in the plane of x and y, and tensors are listed as xx, yy, zz, yz, xz and xy. The elastic dipole is minus the formation energy's slope in the strain, with the atoms' chemical potentials fixed. The relaxation volume is that energy's slope in the pressure, where 1 Å³ is 6.24 meV/GPa. It's the crystal's change of volume at a fixed number of sites. An atom's listed neighbours are only its nearest, and may leave out bonds that are over about a tenth longer. A charged defect's values depend on where its electrons go, and have the Fermi level tied to the valence band's top unless they name the conduction band. Where a strain splits either edge, dipoles and slopes take its mean, while the series takes the highest valence state and the lowest conduction one. Under biaxial strain the crystal is a film on the named plane with a free face, and under uniaxial stress a bar along the named direction with free sides, both by linear elasticity. The values hold only for the printed form and its copies under the host's symmetry. Any form on an unlike site or along an unlike bond wasn't strained, though it can lie close in energy and have slopes of the other sign.", "notes": ["All the methods share a supercell and k-point that needn't have the host's symmetry. Where an unpaired electron has nearly equal orbitals to choose from, that can pick one or turn the dipole.", "r²SCAN has no value for the charge +1, since its spin was shared out differently."], "host_crystal": {"space_group": "C2/m", "a_b_c_Å": {"HSE06": [12.279, 3.042, 5.808], "DD-r²SCAN": [12.163, 3.017, 5.77], "r²SCAN": [12.256, 3.04, 5.809], "HSEsol": [12.166, 3.019, 5.764]}, "β_in_HSE06_degrees": 103.8, "volume_per_atom_Å3": {"HSE06": 10.53, "DD-r²SCAN": 10.28, "r²SCAN": 10.51, "HSEsol": 10.28}, "bulk_modulus_GPa": {"HSE06": 181, "DD-r²SCAN": 197, "r²SCAN": 181, "HSEsol": 190}, "elastic_constants_in_HSE06_GPa": {"C11": 246, "C12": 127, "C13": 135, "C15": -19, "C22": 357, "C23": 81, "C25": 14, "C33": 358, "C35": 8, "C44": 52, "C46": 18, "C55": 76, "C66": 99}, "band_gap_eV": {"HSE06": 4.19, "DD-r²SCAN": 5.74, "r²SCAN": 3.02, "HSEsol": 4.31}, "gap_under_pressure_meV_per_GPa": {"HSE06": 46.3, "DD-r²SCAN": 44.7, "r²SCAN": 45.0, "HSEsol": 44.4, "G₀W₀": 53.8}, "dipole_to_add_per_unit_charge_for_the_conduction_band_in_HSE06_eV": [8.4, 7.8, 9.0, 0.0, -0.6, 0.0]}, "states": [{"charge": 1, "net_spin_μB": 1, "structure_in_HSE06": {"point_group_within_0.04_Å": "1", "in_words": "One Si has 4 O at 1.61 to 1.66 Å, and lies on a site of Ga, which in the perfect crystal has 4 neighbours at a mean 1.84 Å. One Ca has 6 O at 2.18 to 2.32 Å and 1 Ga at 3.04 Å, and lies on a site of Ga, which in the perfect crystal has 6 neighbours at a mean 2.00 Å. The host's other largest moves are O by 0.39 Å and O by 0.37 Å. The largest moments, in μB, are 0.80 on O.", "nearest_atoms_Å": ["Si -1.48 0.76 -0.32", "Ca 1.47 -0.76 0.31", "O -0.70 -0.63 -0.09", "O -1.87 0.77 -1.92", "O -0.53 2.09 -0.04", "O -2.65 0.79 0.85", "O 1.99 0.97 -0.91", "O 3.57 -0.81 1.12", "O 1.40 0.91 1.83", "O 1.40 -2.50 1.82", "O 1.89 -2.62 -1.01", "Ga 1.59 2.28 0.37"]}, "Bader_charges_and_volumes_in_HSE06": "Si +3.30 e and 2.9 Å³; Ca +1.60 e and 10.6 Å³; the perfect host's Ga +2.01 e and 7.7 Å³; the perfect host's O -1.34 e and 12.4 Å³", "elastic_dipole_eV": {"HSE06": [10.0, 11.8, 7.6, -1.7, 3.4, -1.5], "DD-r²SCAN": [10.8, 13.1, 8.0, -1.9, 3.5, -1.6], "HSEsol": [9.0, 11.5, 6.7, -1.9, 3.1, -1.0]}, "relaxation_volume_Å3": {"HSE06": 8.8, "DD-r²SCAN": 8.8, "HSEsol": 7.8}, "relaxation_volume_with_the_Fermi_level_at_the_conduction_band_Å3": {"HSE06": 16.2, "DD-r²SCAN": 15.9, "HSEsol": 14.9}, "slopes_of_the_formation_energy": {"meV_per_%_of_biaxial_strain": {"(0 0 1)": {"HSE06": -176, "DD-r²SCAN": -194, "HSEsol": -167}}, "meV_per_%_of_strain_under_uniaxial_stress": {"[1 0 0]": {"HSE06": -52, "DD-r²SCAN": -56, "HSEsol": -46}}}}, {"charge": 0, "net_spin_μB": 0, "structure_in_HSE06": {"point_group_within_0.1_Å": "1", "in_words": "One Ca has 6 O at 2.19 to 2.30 Å and 2 Ga at 3.07 to 3.08 Å, and lies on a site of Ga, which in the perfect crystal has 6 neighbours at a mean 2.00 Å. One Si has 4 O at 1.61 to 1.66 Å, and lies on a site of Ga, which in the perfect crystal has 4 neighbours at a mean 1.84 Å. The host's other largest moves are O by 0.39 Å.", "nearest_atoms_Å": ["Si -1.49 -0.78 -0.30", "Ca 1.48 0.78 0.30", "O -0.72 0.62 -0.07", "O -1.87 -0.79 -1.91", "O -0.54 -2.10 -0.03", "O -2.67 -0.81 0.86", "O 1.98 2.54 -0.91", "O 1.99 -0.99 -0.90", "O 3.58 0.77 1.17", "O 1.40 -0.93 1.84", "O 1.40 2.47 1.86", "Ga 1.58 -2.28 0.38", "Ga 1.54 3.86 0.37"]}, "Bader_charges_and_volumes_in_HSE06": "Ca +1.59 e and 10.4 Å³; Si +3.29 e and 2.9 Å³", "elastic_dipole_eV": {"HSE06": [9.2, 10.6, 5.8, 0.5, 2.0, 1.1], "DD-r²SCAN": [9.8, 11.7, 6.2, 0.6, 1.9, 1.3], "r²SCAN": [8.9, 10.6, 5.4, 0.5, 1.7, 1.2], "HSEsol": [9.0, 10.8, 5.8, 0.5, 1.7, 1.2]}, "relaxation_volume_Å3": {"HSE06": 7.7, "DD-r²SCAN": 7.7, "r²SCAN": 7.6, "HSEsol": 7.3}, "slopes_of_the_formation_energy": {"meV_per_%_of_biaxial_strain": {"(0 0 1)": {"HSE06": -166, "DD-r²SCAN": -179, "r²SCAN": -164, "HSEsol": -163}}, "meV_per_%_of_strain_under_uniaxial_stress": {"[1 0 0]": {"HSE06": -50, "DD-r²SCAN": -50, "r²SCAN": -47, "HSEsol": -46}}}}], "levels": [{"transition": "(+1/0)", "above_the_valence_band_eV": {"HSE06": 0.51, "DD-r²SCAN": 1.26, "HSEsol": 0.43}, "growth_of_its_distance_from_the_valence_band_meV_per_GPa": {"HSE06": -7, "DD-r²SCAN": -7, "HSEsol": -3}, "growth_of_its_distance_from_the_conduction_band_meV_per_GPa": {"HSE06": 53, "DD-r²SCAN": 52, "HSEsol": 47}}], "agreement_of_the_methods": "Each of the defect's volumes and slopes has 3 to 4 methods. Of the 9 that aren't close to zero, they agree on every sign, and their range is a median 11% of the largest size. They agree on the order of the charges' volumes.", "series_in_HSE06": {"hydrostatic_pressure": {"volume_change_%": [-1.5, 0.0, 1.5], "pressure_GPa": [2.8, 0.0, -2.63], "band_gap_eV": [4.316, 4.19, 4.065], "charge_+1": {"change_in_formation_energy_meV": [142, 0, -151], "the_same_at_the_conduction_band_meV": [268, 0, -276], "mean_distance_from_Si_to_its_4_nearest_O_Å": [1.639, 1.642, 1.646], "mean_distance_from_Ca_to_its_6_nearest_O_Å": [2.244, 2.254, 2.266]}, "charge_0": {"change_in_formation_energy_meV": [130, 0, -132], "mean_distance_from_Ca_to_its_6_nearest_O_Å": [2.237, 2.248, 2.26], "mean_distance_from_Si_to_its_4_nearest_O_Å": [1.639, 1.642, 1.645]}, "(+1/0)_above_the_valence_band_eV": [0.494, 0.506, 0.525]}, "biaxial_strain_on_(0 0 1)": {"strain_%": [-2.0, -1.0, 0.0, 1.0, 2.0], "stress_GPa": [-7.17, -3.62, 0.0, 3.62, 7.17], "volume_change_per_unit_strain": 1.39, "band_gap_eV": [4.386, 4.293, 4.19, 4.038, 3.861], "rise_of_the_valence_top_beyond_its_mean_slope_meV": [-2, -1, 0, 41, 98], "charge_+1": {"change_in_formation_energy_meV": [322, 172, 0, -137, -267], "the_same_at_the_conduction_band_meV": [518, 274, 0, -289, -596], "mean_distance_from_Si_to_its_4_nearest_O_Å": [1.638, 1.64, 1.642, 1.645, 1.647], "mean_distance_from_Ca_to_its_6_nearest_O_Å": [2.237, 2.242, 2.254, 2.268, 2.282]}, "charge_0": {"change_in_formation_energy_meV": [322, 164, 0, -169, -347], "mean_distance_from_Ca_to_its_6_nearest_O_Å": [2.223, 2.236, 2.248, 2.262, 2.277], "mean_distance_from_Si_to_its_4_nearest_O_Å": [1.637, 1.639, 1.642, 1.645, 1.647]}, "(+1/0)_above_the_valence_band_eV": [0.507, 0.498, 0.506, 0.474, 0.426]}, "uniaxial_stress_along_[1 0 0]": {"strain_%": [-1.0, 0.0, 1.0], "stress_GPa": [-1.6, 0.0, 1.59], "volume_change_per_unit_strain": 0.39, "band_gap_eV": [4.221, 4.19, 4.157], "charge_+1": {"change_in_formation_energy_meV": [51, 0, -50], "the_same_at_the_conduction_band_meV": [82, 0, -83], "mean_distance_from_Si_to_its_4_nearest_O_Å": [1.642, 1.642, 1.643], "mean_distance_from_Ca_to_its_6_nearest_O_Å": [2.252, 2.254, 2.258]}, "charge_0": {"change_in_formation_energy_meV": [49, 0, -50], "mean_distance_from_Ca_to_its_6_nearest_O_Å": [2.245, 2.248, 2.252], "mean_distance_from_Si_to_its_4_nearest_O_Å": [1.642, 1.642, 1.642]}, "(+1/0)_above_the_valence_band_eV": [0.504, 0.506, 0.506]}}, "run_times": ["HSE06 relaxation and search for lower states of the perfect supercell, in the DFT code (170 atoms): 29 s on one H200.", "HSE06 relaxation and search for lower states, in the DFT code, 2 runs (170 atoms): 40 to 41 s each on one H100.", "HSE06 relaxations and searches for lower states under strain of the perfect supercell, in the DFT code, 2 runs (170 atoms): 53 to 57 s each on one H200.", "HSE06 relaxations and searches for lower states under strain of the perfect supercell, in the DFT code (170 atoms): 91 s on one H100.", "HSE06 relaxations and searches for lower states under strain, in the DFT code, 2 runs (170 atoms): 209 to 284 s each on one H100.", "DD-r²SCAN relaxation and search for lower states of the perfect supercell, in the DFT code (170 atoms): 42 s on one H200.", "DD-r²SCAN relaxation and search for lower states, in the DFT code, 2 runs (170 atoms): 45 to 60 s each on one H100.", "r²SCAN relaxation and search for lower states of the perfect supercell, in the DFT code (170 atoms): 139 s on 8 vCPUs (AMD EPYC).", "r²SCAN relaxation and search for lower states, in the DFT code, 2 runs (170 atoms): 196 to 573 s each on 8 vCPUs (AMD EPYC 9755).", "HSEsol relaxation and search for lower states of the perfect supercell, in the DFT code (170 atoms): 41 s on one H100.", "HSEsol relaxation and search for lower states, in the DFT code, 2 runs (170 atoms): 42 to 83 s each on one H100."]}